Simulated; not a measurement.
{"series": "P at the grain boundaries of Rh (fcc)", "what_changes": "the boundary", "about": "These values are gathered from the members' own records, and the series may have further members that aren't given here. A pair of members is compared in the methods that have both. The methods disagree on it if two put it in opposite orders, each by more than any stated margin, and it's otherwise too close to tell if one is within that margin. Signs are counted likewise. A percentage is null where the mean size is within the margin. Agreement between methods doesn't show that they're right.", "quantities": [{"quantity": "segregation energy, in eV: the guest's lowest form at the boundary less its lowest in the bulk, so negative where it's bound", "methods_and_checks": ["r²SCAN relaxations, from a learned potential's search, with the other methods as single points on those structures, scaled to their own lattices. They're at 0 K, with one guest in a small periodic cell. In our tests on 14 cases in metals, twice the area moved the lowest segregation energy by 0.04 eV on average (6% of the mean size, and at most 0.20 eV), and the change in the work of separation by 0.05 eV on average (5% of the mean size, and at most 0.39 eV). Harder searches on other potentials found a form over 0.05 eV lower, in the bulk or at the boundary, in none of 40 random cases, and on the faces in 1 of 40. This sort missed its lab check, of segregation energies in metals. Differences between guests' enthalpies in one metal were off by 0.43 eV, or 139% of their measured size. The median of three of our higher-energy boundaries stood for a polycrystal. Ours is the lowest site's energy at 0 K, while a measurement is made hot, and averages over many sites."], "members": [{"member": "Σ3 (111)[1-10] symmetric tilt boundary", "r²SCAN": -0.07, "PBEsol": -0.09, "RPBE": -0.07}, {"member": "Σ11 (113)[1-10] symmetric tilt boundary", "r²SCAN": -0.78, "PBEsol": -0.61, "RPBE": -0.85}, {"member": "Σ3 (112)[1-10] symmetric tilt boundary", "r²SCAN": -1.41, "PBEsol": -1.29, "RPBE": -1.4}, {"member": "Σ9 (221)[1-10] symmetric tilt boundary", "r²SCAN": -1.75, "PBEsol": -1.65, "RPBE": -1.67}, {"member": "Σ5 (001) twist boundary", "r²SCAN": -1.27, "PBEsol": -1.17, "RPBE": -1.29}, {"member": "Σ9 (114)[1-10] symmetric tilt boundary", "r²SCAN": -0.96, "PBEsol": -0.8, "RPBE": -0.89}, {"member": "Σ7 (321)[-111] symmetric tilt boundary", "r²SCAN": -1.68, "PBEsol": -1.66, "RPBE": -1.65}, {"member": "Σ5 (210)[001] symmetric tilt boundary", "r²SCAN": -1.89, "PBEsol": -1.9, "RPBE": -1.84}, {"member": "Σ5 (310)[001] symmetric tilt boundary", "r²SCAN": -1.8, "PBEsol": -1.77, "RPBE": -1.73}], "agreement": {"margin": 0.05, "all methods": {"on_each_member's_sign": {"agree": 9, "disagree": 0}, "on_each_pair's_order": {"agree": 33, "disagree": 0, "too_close_to_tell": 3}}, "PBEsol against r²SCAN": {"on_each_member's_sign": {"agree": 9, "disagree": 0}, "on_each_pair's_order": {"agree": 34, "disagree": 0, "too_close_to_tell": 2}, "mean_difference": 0.0744, "mean_absolute_difference_as_percent_of_the_mean_size": 6.3, "mean_absolute_difference_in_changes_between_members_as_percent_of_their_mean_size": 12.5}, "RPBE against r²SCAN": {"on_each_member's_sign": {"agree": 9, "disagree": 0}, "on_each_pair's_order": {"agree": 33, "disagree": 0, "too_close_to_tell": 3}, "mean_difference": 0.0244, "mean_absolute_difference_as_percent_of_the_mean_size": 3.4, "mean_absolute_difference_in_changes_between_members_as_percent_of_their_mean_size": 8.5}}}, {"quantity": "change in the ideal work of separation, in eV for each guest, when the boundary is parted into two free faces, with the guest in its lowest form on or just under either face", "methods_and_checks": ["r²SCAN relaxations, from a learned potential's search, with the other methods as single points on those structures, scaled to their own lattices. They're at 0 K, with one guest in a small periodic cell. In our tests on 14 cases in metals, twice the area moved the lowest segregation energy by 0.04 eV on average (6% of the mean size, and at most 0.20 eV), and the change in the work of separation by 0.05 eV on average (5% of the mean size, and at most 0.39 eV). Harder searches on other potentials found a form over 0.05 eV lower, in the bulk or at the boundary, in none of 40 random cases, and on the faces in 1 of 40. This sort passed its lab check, of the sign of a guest's effect on cohesion in metals. Most of those measurements are loose, and the size of the change is unchecked."], "members": [{"member": "Σ3 (111)[1-10] symmetric tilt boundary", "note": "In r²SCAN, on the faces, the cell without the guest is magnetic, which may be an artefact.", "r²SCAN": -1.81, "PBEsol": -1.62, "RPBE": -1.72}, {"member": "Σ11 (113)[1-10] symmetric tilt boundary", "r²SCAN": -1.74, "PBEsol": -1.84, "RPBE": -1.48}, {"member": "Σ3 (112)[1-10] symmetric tilt boundary", "r²SCAN": -1.11, "PBEsol": -1.14, "RPBE": -0.91}, {"member": "Σ9 (221)[1-10] symmetric tilt boundary", "note": "In r²SCAN, on the faces, the cell without the guest is magnetic, which may be an artefact.", "r²SCAN": -0.47, "PBEsol": -0.53, "RPBE": -0.38}, {"member": "Σ5 (001) twist boundary", "r²SCAN": -1.44, "PBEsol": -1.36, "RPBE": -1.2}, {"member": "Σ9 (114)[1-10] symmetric tilt boundary", "note": "In r²SCAN, on the faces, the cell without the guest is magnetic, which may be an artefact. So its faces are metastable, and the value of a guest that disturbs them is unsure by up to about 0.5 eV.", "r²SCAN": -1.65, "PBEsol": -1.71, "RPBE": -1.51}, {"member": "Σ7 (321)[-111] symmetric tilt boundary", "note": "In r²SCAN, on the faces, the cell without the guest is magnetic, which may be an artefact.", "r²SCAN": -0.87, "PBEsol": -0.91, "RPBE": -0.72}, {"member": "Σ5 (210)[001] symmetric tilt boundary", "note": "In r²SCAN, on the faces, the cell without the guest is magnetic, which may be an artefact.", "r²SCAN": -0.74, "PBEsol": -0.72, "RPBE": -0.59}, {"member": "Σ5 (310)[001] symmetric tilt boundary", "r²SCAN": -0.81, "PBEsol": -0.81, "RPBE": -0.67}], "agreement": {"margin": 0.05, "all methods": {"on_each_member's_sign": {"agree": 9, "disagree": 0}, "on_each_pair's_order": {"agree": 32, "disagree": 2, "too_close_to_tell": 2}}, "PBEsol against r²SCAN": {"on_each_member's_sign": {"agree": 9, "disagree": 0}, "on_each_pair's_order": {"agree": 34, "disagree": 2}, "mean_difference": 0.0, "mean_absolute_difference_as_percent_of_the_mean_size": 5.5, "mean_absolute_difference_in_changes_between_members_as_percent_of_their_mean_size": 16.8}, "RPBE against r²SCAN": {"on_each_member's_sign": {"agree": 9, "disagree": 0}, "on_each_pair's_order": {"agree": 34, "disagree": 0, "too_close_to_tell": 2}, "mean_difference": 0.162, "mean_absolute_difference_as_percent_of_the_mean_size": 13.7, "mean_absolute_difference_in_changes_between_members_as_percent_of_their_mean_size": 11.9}}}]}